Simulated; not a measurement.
{"series": "Reactions with BH3 in the gas: addition, by its B–H, at a precursor's (CH3)3CN", "what_changes": "the precursor, which may be a fragment of one or the product of its earlier exchanges, and may never have been made", "about": "These values are gathered from the members' own records, and the series may have further members that aren't given here. A pair of members is compared in the methods that have both. The methods disagree on it if two put it in opposite orders, each by more than any stated margin, and it's otherwise too close to tell if one is within that margin. Signs are counted likewise. A percentage is null where the mean size is within the margin. Agreement between methods doesn't show that they're right.", "quantities": [{"quantity": "the reaction's enthalpy at 298 K, in kJ/mol", "methods_and_checks": ["Single points in def2-TZVPD in PySCF, on ωB97X-D3(BJ) structures (or in a few cases ωB97X-V's) that the learned potential OrbMol-v2 proposed, with harmonic thermal terms. Each is one reaction of free molecules in the gas, which was listed by rule, and the pair may react faster in another way. Against measurements on small molecules, ωB97M-V missed three of our five marks. Its reaction enthalpies are off by 7 kJ/mol on average (8%) in 27 cases with no transition metal, which passed, and by 20 (24%) in 14 with one, which missed. Its 16 rates of abstraction are off threefold on average, which passed. Its 12 other rates are off twentyfold, and their changes between like cases by 106%, which missed. The worst are its only two of transition metals: Ti(NMe2)4 with NH3 is ten million times too slow, for no known reason, and Fe(CO)4 with H2, which changes spin, 20,000 times too fast. Its 20 activation energies are off by 7 kJ/mol (42%), which missed. In that order CCSD(T), which lacks that Ti case, is off by 6%, 16%, elevenfold, eightfold and 21%. Four more cases have no calculated rate. Nearly all the rates are of silanes and germanes, and none is of Mo, W, Ru, Rh or Ir, nor of an exchange between centres, a silylation, an addition to an oxo or a transfer of O."], "members": [{"member": "Mo((CH3)3CN)2(N(CH3)2)2 + BH3 → MoH(BH2NC(CH3)3)((CH3)3CN)(N(CH3)2)2", "note": "Its own record has doubts.", "ωB97M-V": -96.1, "PW6B95-D3(BJ)": -95.6, "PBE0-D3(BJ)": -94.8, "r²SCAN-D4": -93.3}, {"member": "Mo((CH3)3CN)2Cl2 + BH3 → MoH(BH2NC(CH3)3)((CH3)3CN)Cl2", "note": "Its own record has doubts.", "ωB97M-V": -100.8, "PW6B95-D3(BJ)": -97.5, "PBE0-D3(BJ)": -99.9, "r²SCAN-D4": -93.2}, {"member": "Nb((CH3)3CN)(N(CH3)2)3 + BH3 → NbH(BH2NC(CH3)3)(N(CH3)2)3", "note": "Its own record has doubts.", "ωB97M-V": -117.9, "PW6B95-D3(BJ)": -120.3, "PBE0-D3(BJ)": -120.3, "r²SCAN-D4": -122.5}, {"member": "Ta((CH3)3CN)(N(CH3)2)3 + BH3 → TaH(BH2NC(CH3)3)(N(CH3)2)3", "note": "Its own record has doubts.", "ωB97M-V": -134.7, "PW6B95-D3(BJ)": -135.6, "PBE0-D3(BJ)": -134.9, "r²SCAN-D4": -135.9}, {"member": "W((CH3)3CN)2(N(CH3)2)2 + BH3 → WH(BH2NC(CH3)3)((CH3)3CN)(N(CH3)2)2", "note": "Its own record has doubts.", "ωB97M-V": -117.1, "PBE0-D3(BJ)": -119.6, "r²SCAN-D4": -124.6}], "agreement": {"margin": 4.0, "all methods": {"on_each_member's_sign": {"agree": 5, "disagree": 0}, "on_each_pair's_order": {"agree": 8, "disagree": 0, "too_close_to_tell": 2}}, "PBE0-D3(BJ) against ωB97M-V": {"on_each_member's_sign": {"agree": 5, "disagree": 0}, "on_each_pair's_order": {"agree": 9, "disagree": 0, "too_close_to_tell": 1}, "mean_difference": -0.58, "mean_absolute_difference_as_percent_of_the_mean_size": 1.3, "mean_absolute_difference_in_changes_between_members_as_percent_of_their_mean_size": 11.6}, "r²SCAN-D4 against ωB97M-V": {"on_each_member's_sign": {"agree": 5, "disagree": 0}, "on_each_pair's_order": {"agree": 8, "disagree": 0, "too_close_to_tell": 2}, "mean_difference": -0.58, "mean_absolute_difference_as_percent_of_the_mean_size": 4.2, "mean_absolute_difference_in_changes_between_members_as_percent_of_their_mean_size": 39.9}, "PW6B95-D3(BJ) against ωB97M-V": {"on_each_member's_sign": {"agree": 4, "disagree": 0}, "on_each_pair's_order": {"agree": 5, "disagree": 0, "too_close_to_tell": 1}, "mean_difference": 0.125, "mean_absolute_difference_as_percent_of_the_mean_size": 1.6, "mean_absolute_difference_in_changes_between_members_as_percent_of_their_mean_size": 13.9}}}, {"quantity": "the enthalpy of the fastest path's highest saddle over the free reactants at 298 K, in kJ/mol", "methods_and_checks": ["Single points in def2-TZVPD in PySCF, on ωB97X-D3(BJ) structures (or in a few cases ωB97X-V's) that the learned potential OrbMol-v2 proposed, with harmonic thermal terms. Each is one reaction of free molecules in the gas, which was listed by rule, and the pair may react faster in another way. Against measurements on small molecules, ωB97M-V missed three of our five marks. Its reaction enthalpies are off by 7 kJ/mol on average (8%) in 27 cases with no transition metal, which passed, and by 20 (24%) in 14 with one, which missed. Its 16 rates of abstraction are off threefold on average, which passed. Its 12 other rates are off twentyfold, and their changes between like cases by 106%, which missed. The worst are its only two of transition metals: Ti(NMe2)4 with NH3 is ten million times too slow, for no known reason, and Fe(CO)4 with H2, which changes spin, 20,000 times too fast. Its 20 activation energies are off by 7 kJ/mol (42%), which missed. In that order CCSD(T), which lacks that Ti case, is off by 6%, 16%, elevenfold, eightfold and 21%. Four more cases have no calculated rate. Nearly all the rates are of silanes and germanes, and none is of Mo, W, Ru, Rh or Ir, nor of an exchange between centres, a silylation, an addition to an oxo or a transfer of O."], "members": [{"member": "Mo((CH3)3CN)2(N(CH3)2)2 + BH3 → MoH(BH2NC(CH3)3)((CH3)3CN)(N(CH3)2)2", "note": "Its own record has doubts.", "ωB97M-V": -83.7, "PW6B95-D3(BJ)": -82.3, "PBE0-D3(BJ)": -81.3, "r²SCAN-D4": -88.1}, {"member": "Mo((CH3)3CN)2Cl2 + BH3 → MoH(BH2NC(CH3)3)((CH3)3CN)Cl2", "note": "Its own record has doubts.", "ωB97M-V": -93.0, "PW6B95-D3(BJ)": -94.2, "PBE0-D3(BJ)": -98.0, "r²SCAN-D4": -92.7}, {"member": "Nb((CH3)3CN)(N(CH3)2)3 + BH3 → NbH(BH2NC(CH3)3)(N(CH3)2)3", "note": "Its own record has doubts.", "ωB97M-V": -88.2, "PW6B95-D3(BJ)": -92.7, "PBE0-D3(BJ)": -97.1, "r²SCAN-D4": -98.1}, {"member": "Ta((CH3)3CN)(N(CH3)2)3 + BH3 → TaH(BH2NC(CH3)3)(N(CH3)2)3", "note": "Its own record has doubts.", "ωB97M-V": -100.6, "PW6B95-D3(BJ)": -104.8, "PBE0-D3(BJ)": -109.2, "r²SCAN-D4": -108.7}, {"member": "W((CH3)3CN)2(N(CH3)2)2 + BH3 → WH(BH2NC(CH3)3)((CH3)3CN)(N(CH3)2)2", "note": "Its own record has doubts.", "ωB97M-V": -91.6, "PW6B95-D3(BJ)": -92.8, "PBE0-D3(BJ)": -93.3, "r²SCAN-D4": -98.0}], "agreement": {"margin": 4.0, "all methods": {"on_each_member's_sign": {"agree": 5, "disagree": 0}, "on_each_pair's_order": {"agree": 7, "disagree": 2, "too_close_to_tell": 1}}, "PW6B95-D3(BJ) against ωB97M-V": {"on_each_member's_sign": {"agree": 5, "disagree": 0}, "on_each_pair's_order": {"agree": 7, "disagree": 0, "too_close_to_tell": 3}, "mean_difference": -1.94, "mean_absolute_difference_as_percent_of_the_mean_size": 2.7, "mean_absolute_difference_in_changes_between_members_as_percent_of_their_mean_size": 38.3}, "PBE0-D3(BJ) against ωB97M-V": {"on_each_member's_sign": {"agree": 5, "disagree": 0}, "on_each_pair's_order": {"agree": 7, "disagree": 0, "too_close_to_tell": 3}, "mean_difference": -4.36, "mean_absolute_difference_as_percent_of_the_mean_size": 5.8, "mean_absolute_difference_in_changes_between_members_as_percent_of_their_mean_size": 76.4}, "r²SCAN-D4 against ωB97M-V": {"on_each_member's_sign": {"agree": 5, "disagree": 0}, "on_each_pair's_order": {"agree": 7, "disagree": 1, "too_close_to_tell": 2}, "mean_difference": -5.7, "mean_absolute_difference_as_percent_of_the_mean_size": 6.4, "mean_absolute_difference_in_changes_between_members_as_percent_of_their_mean_size": 62.4}}}]}